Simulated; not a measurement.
{"series": "Ir clusters on α-cristobalite SiO₂(101) with 4.9 Si–CH₃ per nm²", "what_changes": "the number of atoms", "about": "These values are gathered from the members' own records, and the series may have further members that aren't given here. A pair of members is compared in the methods that have both. The methods disagree on it if two put it in opposite orders, each by more than any stated margin, and it's otherwise too close to tell if one is within that margin. Signs are counted likewise. A percentage is null where the mean size is within the margin. Agreement between methods doesn't show that they're right.", "quantities": [{"quantity": "heaped less flat, for the whole cluster (positive if flat is lower), in eV", "methods_and_checks": ["Slab DFT in our DFT code, on the lowest flat and heaped clusters that a search with learned potentials and DFT found. Each semilocal method relaxed those, and any hybrid's or VASP's values are single points. A positive binding is a gain. One that breaks or much stretches a bond of the slab counts as reacted, and is used only where no other was found, or where most clusters react. A cluster is heaped if an atom sits on top of others, or stands over 1.2 Å above one and clearly further from the slab, so an upright one counts. Any other is called flat, and can be tilted, puckered or even three-dimensional. Either may be a saddle. This method missed our own marks against measurements. In r²SCAN+rVV10, dimers' binding on metals had a median error of 47% (0.09 eV; always guessing the measured median gives 34%), too strong in 6 of 14, with the right sign in 10 of 11 changes over 0.1 eV. Lone atoms' binding, nearly all on metals, had a median error of 26% (0.53 eV; always guessing the measured median gives 15%), too strong in 21 of 26, with the right sign in 48 of 62 changes over 0.1 eV. Whether the flat cluster of six is the lower gave the observed wetting in 50 of 59 pairs, and wrongly said 'wets' in 9 and 'does not wet' in 0, while guessing that metals alone are wetted gets 50. No nitride, silica or passivated face was among these. The search can miss a form's lowest cluster, and the slab, its mesh or a sheet's cell can be too small. A search of twice the effort from another seed, on 25 random pairs whose surface mostly stays intact, ended over 0.1 eV lower for 8 of 129 structures and as much higher for 1 (by at most 1.2 eV, or 11% of that one's binding against free atoms). It found 6 forms that the first hadn't, and missed 3. With a denser mesh (and a metal one layer thicker) or a wider sheet, the binding per atom of 12 clusters of four against free atoms moved by at most 0.09 eV (2%). Heaped less flat moved by at most 0.11 eV (10% of its mean size), but for one case whose new search missed the lowest heap, by 2.0 eV."], "members": [{"member": "2 atoms", "note": "Its flat form's atoms differ in height by 0.9 Å, so that form isn't a level layer. A reacted structure lies 2.3 eV lower in r²SCAN+rVV10. Its own record lists doubts.", "r²SCAN+rVV10": -0.37, "PBEsol": -0.23, "rev-vdW-DF2": -0.3, "HSE06+D3(BJ)": -0.31}, {"member": "3 atoms", "note": "A reacted structure lies 2.1 eV lower in r²SCAN+rVV10. Its own record lists doubts.", "r²SCAN+rVV10": -0.21, "rev-vdW-DF2": -0.28}, {"member": "4 atoms", "note": "A reacted structure lies 1.9 eV lower in r²SCAN+rVV10. Its own record lists doubts.", "r²SCAN+rVV10": -1.59, "HSE06+D3(BJ)": -1.4}], "agreement": {"margin": 0.05, "all methods": {"on_each_member's_sign": {"agree": 3, "disagree": 0}, "on_each_pair's_order": {"agree": 1, "disagree": 0, "too_close_to_tell": 1}}, "rev-vdW-DF2 against r²SCAN+rVV10": {"on_each_member's_sign": {"agree": 2, "disagree": 0}, "on_each_pair's_order": {"agree": 0, "disagree": 0, "too_close_to_tell": 1}, "mean_difference": 0.0, "mean_absolute_difference_as_percent_of_the_mean_size": 24.1, "mean_absolute_difference_in_changes_between_members_as_percent_of_their_mean_size": 87.5}, "HSE06+D3(BJ) against r²SCAN+rVV10": {"on_each_member's_sign": {"agree": 2, "disagree": 0}, "on_each_pair's_order": {"agree": 1, "disagree": 0}, "mean_difference": 0.125, "mean_absolute_difference_as_percent_of_the_mean_size": 12.8, "mean_absolute_difference_in_changes_between_members_as_percent_of_their_mean_size": 10.7}}}, {"quantity": "binding of the last atom, against a lone adatom, in eV", "methods_and_checks": ["Slab DFT in our DFT code, on the lowest flat and heaped clusters that a search with learned potentials and DFT found. Each semilocal method relaxed those, and any hybrid's or VASP's values are single points. A positive binding is a gain. One that breaks or much stretches a bond of the slab counts as reacted, and is used only where no other was found, or where most clusters react. A cluster is heaped if an atom sits on top of others, or stands over 1.2 Å above one and clearly further from the slab, so an upright one counts. Any other is called flat, and can be tilted, puckered or even three-dimensional. Either may be a saddle. This method missed our own marks against measurements. In r²SCAN+rVV10, dimers' binding on metals had a median error of 47% (0.09 eV; always guessing the measured median gives 34%), too strong in 6 of 14, with the right sign in 10 of 11 changes over 0.1 eV. Lone atoms' binding, nearly all on metals, had a median error of 26% (0.53 eV; always guessing the measured median gives 15%), too strong in 21 of 26, with the right sign in 48 of 62 changes over 0.1 eV. Whether the flat cluster of six is the lower gave the observed wetting in 50 of 59 pairs, and wrongly said 'wets' in 9 and 'does not wet' in 0, while guessing that metals alone are wetted gets 50. No nitride, silica or passivated face was among these. The search can miss a form's lowest cluster, and the slab, its mesh or a sheet's cell can be too small. A search of twice the effort from another seed, on 25 random pairs whose surface mostly stays intact, ended over 0.1 eV lower for 8 of 129 structures and as much higher for 1 (by at most 1.2 eV, or 11% of that one's binding against free atoms). It found 6 forms that the first hadn't, and missed 3. With a denser mesh (and a metal one layer thicker) or a wider sheet, the binding per atom of 12 clusters of four against free atoms moved by at most 0.09 eV (2%). Heaped less flat moved by at most 0.11 eV (10% of its mean size), but for one case whose new search missed the lowest heap, by 2.0 eV."], "members": [{"member": "2 atoms", "note": "Its flat form's atoms differ in height by 0.9 Å, so that form isn't a level layer. A reacted structure lies 2.3 eV lower in r²SCAN+rVV10. Its own record lists doubts.", "r²SCAN+rVV10": 3.99, "PBEsol": 5.23, "rev-vdW-DF2": 4.86, "HSE06+D3(BJ)": 3.48}, {"member": "3 atoms", "note": "A reacted structure lies 2.1 eV lower in r²SCAN+rVV10. Its own record lists doubts.", "r²SCAN+rVV10": 4.17, "rev-vdW-DF2": 4.5}, {"member": "4 atoms", "note": "A reacted structure lies 1.9 eV lower in r²SCAN+rVV10. Its own record lists doubts.", "r²SCAN+rVV10": 4.51, "rev-vdW-DF2": 5.17}, {"member": "6 atoms", "note": "A reacted structure lies 1.3 eV lower in r²SCAN+rVV10. Its own record lists doubts.", "r²SCAN+rVV10": 5.03, "rev-vdW-DF2": 5.3}], "agreement": {"margin": 0.05, "all methods": {"on_each_member's_sign": {"agree": 4, "disagree": 0}, "on_each_pair's_order": {"agree": 5, "disagree": 1}}, "rev-vdW-DF2 against r²SCAN+rVV10": {"on_each_member's_sign": {"agree": 4, "disagree": 0}, "on_each_pair's_order": {"agree": 5, "disagree": 1}, "mean_difference": 0.532, "mean_absolute_difference_as_percent_of_the_mean_size": 12.0, "mean_absolute_difference_in_changes_between_members_as_percent_of_their_mean_size": 61.6}}}, {"quantity": "energy per atom over the bulk metal, in eV", "methods_and_checks": ["Slab DFT in our DFT code, on the lowest flat and heaped clusters that a search with learned potentials and DFT found. Each semilocal method relaxed those, and any hybrid's or VASP's values are single points. A positive binding is a gain. One that breaks or much stretches a bond of the slab counts as reacted, and is used only where no other was found, or where most clusters react. A cluster is heaped if an atom sits on top of others, or stands over 1.2 Å above one and clearly further from the slab, so an upright one counts. Any other is called flat, and can be tilted, puckered or even three-dimensional. Either may be a saddle. This method missed our own marks against measurements. In r²SCAN+rVV10, dimers' binding on metals had a median error of 47% (0.09 eV; always guessing the measured median gives 34%), too strong in 6 of 14, with the right sign in 10 of 11 changes over 0.1 eV. Lone atoms' binding, nearly all on metals, had a median error of 26% (0.53 eV; always guessing the measured median gives 15%), too strong in 21 of 26, with the right sign in 48 of 62 changes over 0.1 eV. Whether the flat cluster of six is the lower gave the observed wetting in 50 of 59 pairs, and wrongly said 'wets' in 9 and 'does not wet' in 0, while guessing that metals alone are wetted gets 50. No nitride, silica or passivated face was among these. The search can miss a form's lowest cluster, and the slab, its mesh or a sheet's cell can be too small. A search of twice the effort from another seed, on 25 random pairs whose surface mostly stays intact, ended over 0.1 eV lower for 8 of 129 structures and as much higher for 1 (by at most 1.2 eV, or 11% of that one's binding against free atoms). It found 6 forms that the first hadn't, and missed 3. With a denser mesh (and a metal one layer thicker) or a wider sheet, the binding per atom of 12 clusters of four against free atoms moved by at most 0.09 eV (2%). Heaped less flat moved by at most 0.11 eV (10% of its mean size), but for one case whose new search missed the lowest heap, by 2.0 eV."], "members": [{"member": "2 atoms", "note": "Its flat form's atoms differ in height by 0.9 Å, so that form isn't a level layer. A reacted structure lies 2.3 eV lower in r²SCAN+rVV10. Its own record lists doubts.", "r²SCAN+rVV10": 4.95, "PBEsol": 5.22, "rev-vdW-DF2": 4.82}, {"member": "3 atoms", "note": "A reacted structure lies 2.1 eV lower in r²SCAN+rVV10. Its own record lists doubts.", "r²SCAN+rVV10": 4.22, "rev-vdW-DF2": 4.13}, {"member": "4 atoms", "note": "A reacted structure lies 1.9 eV lower in r²SCAN+rVV10. Its own record lists doubts.", "r²SCAN+rVV10": 3.78, "PBEsol": 3.85, "rev-vdW-DF2": 3.62}, {"member": "6 atoms", "note": "A reacted structure lies 1.3 eV lower in r²SCAN+rVV10. Its own record lists doubts.", "r²SCAN+rVV10": 3.38, "PBEsol": 3.44, "rev-vdW-DF2": 3.26}], "agreement": {"margin": 0.04, "all methods": {"on_each_member's_sign": {"agree": 4, "disagree": 0}, "on_each_pair's_order": {"agree": 6, "disagree": 0}}, "rev-vdW-DF2 against r²SCAN+rVV10": {"on_each_member's_sign": {"agree": 4, "disagree": 0}, "on_each_pair's_order": {"agree": 6, "disagree": 0}, "mean_difference": -0.125, "mean_absolute_difference_as_percent_of_the_mean_size": 3.1, "mean_absolute_difference_in_changes_between_members_as_percent_of_their_mean_size": 4.3}, "PBEsol against r²SCAN+rVV10": {"on_each_member's_sign": {"agree": 3, "disagree": 0}, "on_each_pair's_order": {"agree": 3, "disagree": 0}, "mean_difference": 0.133, "mean_absolute_difference_as_percent_of_the_mean_size": 3.3, "mean_absolute_difference_in_changes_between_members_as_percent_of_their_mean_size": 13.4}}}]}